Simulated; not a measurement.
{"formula": "Y4SbTe7", "space_group": "P-4m2", "property": "Bader charges", "method": {"name": "r²SCAN+rVV10, with Bader's analysis of the density", "program": "our DFT code", "known_error": "In our tests on over 100 crystals, our DFT code's and VASP's mean charges of an element differed by 0.01 e in the median, and by about 0.3 e at most, in perchlorates, where our DFT code's match a calculation with all the electrons."}, "notes": ["Sites are numbered by element in the order of the structure's list, and are given only where an element's atoms differ by 0.05 e or more.", "A Bader charge is not an oxidation state: in a salt it's usually smaller, and in an alloy it also counts how the atoms share the space.", "Our own script averages the atoms' charges, and gives any maximum of the density on a bond between two like atoms of a non-metal or metalloid to those atoms.", "Electrons between the atoms, as in an electride, count as an atom's unless the density has a maximum there.", "The values leave out spin–orbit coupling."], "structure": {"cell": {"a": 4.38, "c": 17.93}, "sites": [["Y", "2g", 0, 0.5, 0.1377], ["Y", "2g", 0, 0.5, 0.6352], ["Sb", "1a", 0, 0, 0], ["Te", "1b", 0.5, 0.5, 0], ["Te", "1c", 0.5, 0.5, 0.5], ["Te", "1d", 0, 0, 0.5], ["Te", "2g", 0, 0.5, 0.3153], ["Te", "2g", 0, 0.5, 0.8121]], "relaxed_in": "r²SCAN+rVV10", "starting_structure": "a guess, made by putting other elements into another crystal's structure, and relaxing or resizing it with learned potentials"}, "values": {"mean_charges_e": {"Y": 1.82, "Sb": -0.52, "Te": -0.97}, "charges_of_unlike_sites_e": {"Te1": -0.68, "Te2": -0.6, "Te3": -0.6, "Te4": -1.22, "Te5": -1.23}, "mean_basin_volumes_Å3": {"Y": 16.4, "Sb": 30.4, "Te": 35.4}}, "ground_state": {"method": "r²SCAN+rVV10", "program": "our DFT code", "energy_above_hull_meV_per_atom": 61, "magnetic_order": "none"}, "run_times": {"this_property": ["Our DFT code, r²SCAN+rVV10 single point with Bader charges (12 atoms, 256 k-points): 32 s on 4 vCPUs (AMD EPYC)."]}}